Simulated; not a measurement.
{"material": "Fm-3m Li₂S(111) on R-3m Sr₂NBr(0001)", "family": "junctions of semiconductors and insulators", "design": {"substrate": "Sr2NBr", "film": "Li2S", "fit": 1}, "method": "One abrupt interface between two stoichiometric slabs in vacuum, at 0 K, with the film strained to the substrate. Indices are on the axes of each space group's standard setting. Each crystal was relaxed beforehand in r²SCAN+rVV10 in VASP. The learned potential PET-MAD ranked its faces and endings, and with D3 chose the arrangement, and but for magnetic metals and some other magnets set the film's thinning and inner displacements and each slab's far face, which DFT holds as they are. r²SCAN+rVV10 in our DFT code (PAW, 480 eV, dipole correction) relaxed up to 6 Å on each side of the interface, and the same atoms of each slab alone, for up to three pairs of endings. The values are those of the pair with the highest work of separation less the cost of its two cuts, which is the potential's less what the bare slabs gain in DFT. Band edges are those of the unstrained bulk crystals in HSE06, plus any spin–orbit shift from r²SCAN in VASP, lined up by the atoms' potentials in each slab's middle, and followed to the interface along any field there.", "check_against_measurements": {"summary": "The valence offsets were compared with published measurements on 103 pairs, whatever face was measured, and the conduction offsets on 40, many of them derived from measured gaps. They were 0.91 and 0.93 eV off (root mean square). Half of the valence offsets were within 0.38 eV, but 19 missed by over 1 eV, and the worst by 3.9 eV. Sorted afterwards, those with a face that is said to be made neutral by a partly filled plane, or with a warning of a field, did no better than predicting no change, and those with a gap of over 6 eV were about 1.2 eV off. The work and the dipole are unchecked. About a fifth of the library was added after this comparison: most of its magnets, ordered alloys and semimetals, every crystal of over 24 atoms, and those with Pr, Nd or a noble gas.", "properties": {"valence offset": {"bar": "missed, with a mean error in a change of 0.92 eV, against a bar of 0.35 and 1.76 for predicting no change", "least_change_taken_as_resolved": "0.95 eV"}, "conduction offset": {"bar": "missed, with a mean error in a change of 0.70 eV, against a bar of 0.35 and 1.42 for predicting no change", "least_change_taken_as_resolved": "0.95 eV"}}}, "known_limit": "Our DFT code often warns that a k-mesh, which is shifted off Γ, lacks the crystal's symmetry. For 107 bulk crystals with that warning, the HSE06 gaps were within 0.1 eV of VASP's. Its effect on the slabs is untested.", "warnings": ["Nothing tests how far the two crystals would react in time, or whether this interface could be grown. Other faces, endings or oxygen contents can give very different values."], "caution": "Some of these results are doubtful; see the notes after them.", "substrate": {"formula": "Sr2NBr", "space_group": "R-3m", "lattice_lengths_A": [3.923, 3.923, 21.849], "face": "(0001)", "cells_in_the_ending": 2, "outer_planes_before_relaxing": "Br, Sr₂ at 2.3 Å", "on_the_relaxed_bare_face": "each element's outermost atom lies at a depth of 0.0 Å for Br, 2.1 Å for Sr and 3.4 Å for N", "hse06_gap_eV": 2.88, "r2scan_rvv10_gap_without_spin_orbit_coupling_eV": 2.2, "spin_orbit_coupling_included": true, "bare_ionisation_energy_eV": 5.75, "bare_electron_affinity_eV": 2.87}, "film": {"formula": "Li2S", "space_group": "Fm-3m", "lattice_lengths_A": [5.66, 5.66, 5.66], "face": "(111)", "cells_in_the_ending": 1, "outer_planes_before_relaxing": "Li, S at 0.8 Å, Li at 1.6 Å", "on_the_relaxed_bare_face": "each element's outermost atom lies at a depth of 0.0 Å for Li and 0.7 Å for S", "note": "The lattice lengths are the unstrained crystal's, and the bare levels the strained film's.", "hse06_gap_eV": 4.32, "r2scan_rvv10_gap_without_spin_orbit_coupling_eV": 3.8, "spin_orbit_coupling_included": false, "bare_ionisation_energy_eV": 4.97, "bare_electron_affinity_eV": 0.65}, "fit": "2 cells of Li₂S(111) on 2 of Sr₂NBr(0001), with [10-1] along [11-20], in 26.7 Å² and 60 atoms; the film is strained by −2.0% and −2.0% in the plane and +0.9% along its normal", "values": {"valence_offset_eV": 0.64, "conduction_offset_eV": 2.09, "work_of_separation_J_per_m2": 0.18, "shortest_distance_across_A": 2.92, "interface_dipole_eV": -0.14, "alignment": "staggered (type II), with the lower conduction edge in Sr₂NBr and the higher valence edge in Li₂S"}, "standard_errors": {}, "definitions": {"valence_offset_eV": "The film's valence edge less the substrate's.", "conduction_offset_eV": "The film's conduction edge less the substrate's.", "work_of_separation_J_per_m2": "The energy to part the interface into two relaxed slabs, with the film still strained.", "shortest_distance_across_A": "The shortest distance between an atom of the substrate and one of the film.", "interface_dipole_eV": "How far joining raises the film's levels against the substrate's, from where a common vacuum level puts them."}, "search": ["the learned potential PET-MAD, with D3's dispersion, relaxed 32 placings, and has a work of separation of 0.28 J/m² for this one", "Sr₂NBr(0001) is made neutral by a partly filled outer plane, and ends, before relaxing and in 2 cells of its face, in Br, Sr₂ at 2.3 Å", "Li₂S ends, before relaxing and in one cell of its face, in Li, S at 0.8 Å, Li at 1.6 Å"], "other_endings": [], "bonding": "shortest distance across 2.92 Å (Li–Br, the film's atom first); contacts within 1.17 times their covalent radii and 0.7 Å of both atoms' shortest: none", "structure": {"cell_A": [[-1.962, 3.397, 0.0], [-5.885, -3.397, 0.0], [0.0, 0.0, 56.0]], "symbols": "Br Sr Sr N N Sr Sr Br Br Sr Sr N N Sr Sr Br Br Sr Sr N N Sr Sr Br Li S Li Li S Li Li S Li Li S Li Li S Li Li S Li Li S Li Li S Li Li S Li Li S Li Li S Li Li S Li", "substrate_atoms": 24, "positions_from_the_learned_potential_A": [[-2.01, 1.11, 7.25], [-3.88, 0.02, 9.42], [-2.02, 3.36, 9.34], [-1.98, -1.14, 10.76], [-5.87, -1.12, 10.71], [-5.9, 1.12, 12.04], [-1.95, 1.14, 12.06], [-7.85, -0.0, 14.36], [-3.92, -0.0, 14.36], [-3.92, 2.26, 16.67], [-5.88, -1.13, 16.67], [-1.96, 1.13, 18.0], [-5.88, 1.13, 18.0], [-3.92, -0.0, 19.33], [-7.85, -0.0, 19.33], [-5.88, -1.13, 21.64], [-3.92, 2.26, 21.64], [-1.97, 1.13, 23.93], [-5.88, 1.12, 23.94], [-7.83, 0.0, 25.27], [-3.95, -0.02, 25.26], [-3.89, 2.27, 26.59], [-5.91, -1.16, 26.61], [-1.99, 1.11, 28.68], [-3.66, 2.38, 48.75], [-3.66, 0.11, 48.05], [-5.63, 1.25, 47.18], [-3.66, 0.12, 45.58], [-5.62, 1.25, 44.74], [-3.66, 2.38, 43.92], [-5.63, 1.25, 42.29], [-3.66, 2.38, 41.46], [-3.66, 0.11, 40.62], [-3.66, 2.38, 38.99], [-3.66, 0.11, 38.16], [-5.63, 1.25, 37.33], [-3.66, 0.12, 35.7], [-5.64, 1.24, 34.88], [-3.67, 2.38, 34.08], [-5.65, 1.24, 32.37], [-3.68, 2.38, 31.71], [-3.6, 0.16, 30.84], [-5.62, -1.02, 48.75], [-7.59, 0.11, 48.05], [-1.71, 1.25, 47.18], [-7.58, 0.12, 45.58], [-1.7, 1.25, 44.74], [-5.63, -1.02, 43.92], [-1.7, 1.25, 42.29], [-5.63, -1.02, 41.46], [-7.59, 0.11, 40.62], [-5.63, -1.02, 38.99], [-7.59, 0.11, 38.16], [-1.7, 1.25, 37.33], [-7.59, 0.12, 35.7], [-1.69, 1.25, 34.9], [-5.62, -1.01, 34.0], [-1.68, 1.26, 32.44], [-5.62, -1.01, 31.44], [-7.67, 0.07, 30.78]], "relaxed_positions_A": [[-2.01, 1.11, 7.25], [-3.88, 0.02, 9.42], [-2.02, 3.36, 9.34], [-1.98, -1.14, 10.76], [-5.87, -1.12, 10.71], [-5.9, 1.12, 12.04], [-1.95, 1.14, 12.06], [-7.85, 0.0, 14.36], [-3.92, 0.0, 14.36], [-3.92, 2.26, 16.67], [-5.88, -1.13, 16.67], [-1.96, 1.13, 18.0], [-5.88, 1.13, 18.0], [-3.92, 0.0, 19.33], [-7.85, 0.0, 19.33], [-5.88, -1.13, 21.64], [-3.92, 2.26, 21.64], [-1.98, 1.12, 23.93], [-5.89, 1.12, 23.94], [-7.84, -0.0, 25.25], [-3.96, -0.02, 25.26], [-3.9, 2.27, 26.59], [-5.93, -1.17, 26.58], [-2.0, 1.11, 28.65], [-3.65, 2.39, 48.83], [-3.65, 0.13, 48.13], [-5.62, 1.26, 47.26], [-3.65, 0.13, 45.65], [-5.61, 1.26, 44.81], [-3.65, 2.39, 43.99], [-5.61, 1.26, 42.36], [-3.65, 2.39, 41.53], [-3.65, 0.12, 40.7], [-3.65, 2.39, 39.07], [-3.65, 0.13, 38.24], [-5.61, 1.26, 37.4], [-3.65, 0.13, 35.77], [-5.62, 1.25, 34.92], [-3.66, 2.39, 34.12], [-5.63, 1.25, 32.43], [-3.65, 2.39, 31.73], [-3.58, 0.17, 30.92], [-5.61, -1.01, 48.83], [-7.57, 0.13, 48.13], [-1.69, 1.26, 47.26], [-7.57, 0.13, 45.65], [-1.69, 1.26, 44.81], [-5.61, -1.01, 43.99], [-1.69, 1.26, 42.36], [-5.61, -1.01, 41.53], [-7.57, 0.12, 40.7], [-5.61, -1.01, 39.07], [-7.57, 0.13, 38.24], [-1.69, 1.26, 37.4], [-7.57, 0.13, 35.77], [-1.68, 1.27, 34.95], [-5.6, -1.0, 34.07], [-1.67, 1.27, 32.51], [-5.6, -1.0, 31.48], [-7.65, 0.09, 30.83]], "largest_force_eV_per_A": 0.04}, "notes_on_the_results": {"warnings": ["Sr₂NBr's bare levels, and so the dipole, are those of its partly filled plane, and may be far from a real surface's. So may the line-up, where the crystals hardly bond."]}, "run_times": ["structure search with the learned potential PET-MAD and D3 (60 atoms): 94 s on 16 vCPUs (AMD EPYC).", "r²SCAN+rVV10 potentials and edges of a bulk crystal in our DFT code, 2 runs (3 to 4 atoms): 6 s each on 16 vCPUs (AMD EPYC, Intel Xeon).", "HSE06 band edges of a bulk crystal in our DFT code, 2 runs (3 to 4 atoms): 5 to 7 s each on 16 vCPUs (AMD EPYC).", "r²SCAN+rVV10 relaxation of a slab in our DFT code, 3 runs (24 to 60 atoms): 18 to 106 s each on 16 vCPUs (AMD EPYC).", "r²SCAN+rVV10 single point of a slab in our DFT code, 3 runs (24 to 60 atoms): 9 to 51 s each on 16 vCPUs (AMD EPYC)."]}